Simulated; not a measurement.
{"reaction": "ZrF4 + SiH3N(CH3)2 → Zr(N(CH3)2)F3 + SiH3F", "what": "Exchange of ligands in the gas: F on Zr changes places with N(CH3)2 on the Si of SiH3N(CH3)2.", "about": "One reaction of two uncharged molecules in the gas. The first is a precursor for atomic layer or chemical vapour deposition, a fragment of one or the product of its earlier exchanges, and the other a co-reactant, etchant, by-product or radical that it may meet. Such reactions run where doses overlap, and are only analogues of those on a surface. The reaction was listed by rule, so the same pair may react faster in another way, and its molecules may never have been made. Each is taken as a monomer, though some, such as BH3 and many of Al's, dimerise. Formulas show which atoms are joined, and no multiple bonds.", "method": {"program": "PySCF 2.15.1, in Gaussian basis sets with density fitting. Elements beyond Kr have scalar-relativistic core potentials, and lighter ones no relativity.", "search": "The learned potential OrbMol-v2 searched each molecule's shapes, conformers and spins. It sought the path from random guesses with the bonds half made, and by drawing the free molecules together, and followed each saddle down on both sides. Isomers of one complex are taken to interconvert freely.", "structures": "The lowest few forms of each molecule and the lowest path's saddles were relaxed in ωB97X-D3(BJ), in def2-TZVP with def2-SVP on C and H. So were that path's intermediates, and the reactants' complex and the deepest one where the potential binds them by over 34 kJ/mol, in one whole spin. That functional also gave the harmonic vibrations (by finite differences), the dipoles, the Mayer bond orders and the Hirshfeld charges, whose free atoms are spherical, spin-restricted Hartree–Fock ones.", "energies": "Single points on those structures in def2-TZVPD, with no counterpoise correction. ωB97M-V is the main method, and each molecule has the spin that is lowest in it. Open shells are unrestricted, and so is a singlet saddle, pair's complex or molecule with a partly filled d shell, where ωB97X-D3(BJ) finds that lower. Those states were tested for stability only in that functional, from which the others start. The d⁰ molecules of Cr, Ru and Os were tested too, unless a doubt says otherwise, but are taken as open shells only where all four functionals prefer that by 8 kJ/mol or more, since exact exchange favours it. Other singlet molecules are restricted and untested. r²SCAN has no exact exchange, and usually puts barriers too low. Spin–orbit coupling is left out, but for the levels of free O, OH and halogen atoms, which are from separate first-order PBE0 runs in our DFT code.", "CCSD(T)": "On restricted Hartree–Fock orbitals with a frozen core, in def2-TZVPP, plus MP2's change on going to def2-QZVPP. It isn't extrapolated to a complete basis. Transition metals' outer s and p shells, and the d shells of Ga to Br and In to I, are correlated in these valence bases with no counterpoise correction, which overbinds their saddles and complexes (by up to 26 kJ/mol, or 39%, in a few tests in MP2).", "thermal_terms": "Ideal gases at 1 bar, of rigid rotors with unscaled harmonic vibrations, each in one conformer. The entropy of modes under about 100 cm⁻¹ is damped by Grimme's formula. All the methods share these terms.", "rates": "Transition-state theory from the free reactants over each saddle, with Eckart's tunnelling. That is in series with their meeting, as hard spheres 5 Å across, and with the products' parting, by detailed balance with such a meeting (or for a single product, with its falling apart at kT/h). They're forward rates, in the limit of high pressure, with any complex in a steady state. An error of 10 kJ/mol changes one eightfold at 300 °C. The shared entropies' error can be tenfold too, and isn't in the spread."}, "known_errors": ["Against measurements on small molecules, ωB97M-V missed three of our five marks. Its reaction enthalpies are off by 7 kJ/mol on average (8%) in 27 cases with no transition metal, which passed, and by 20 (24%) in 14 with one, which missed. Its 16 rates of abstraction are off threefold on average, which passed. Its 12 other rates are off twentyfold, and their changes between like cases by 106%, which missed. The worst are its only two of transition metals: Ti(NMe2)4 with NH3 is ten million times too slow, for no known reason, and Fe(CO)4 with H2, which changes spin, 20,000 times too fast. Its 20 activation energies are off by 7 kJ/mol (42%), which missed. In that order CCSD(T), which lacks that Ti case, is off by 6%, 16%, elevenfold, eightfold and 21%. Four more cases have no calculated rate. Nearly all the rates are of silanes and germanes, and none is of Mo, W, Ru, Rh or Ir, nor of an exchange between centres, a silylation, an addition to an oxo or a transfer of O.", "In 47 random cases with a rate, most of them small, a separate search from other random starts gave one over ten times higher in 1 (2%), by 300,000 times, and over ten times lower in 2.", "DFT refines only the potential's lowest saddle for a stage, unless that fails. "], "molecules": {"ZrF4": {"spin": "singlet", "reacting_bonds": ["Zr–F 1.90 Å, order 0.92"], "charges_e": ["Zr +1.06"], "dipole_D": 0.01, "symmetry_number": 12}, "SiH3N(CH3)2": {"spin": "singlet", "reacting_bonds": ["Si–N 1.72 Å, order 1.11"], "charges_e": ["Si +0.34"], "dipole_D": 1.06, "symmetry_number": 1}, "Zr(N(CH3)2)F3": {"spin": "singlet", "reacting_bonds": ["Zr–N 2.00 Å, order 0.99"], "charges_e": ["Zr +0.91"], "dipole_D": 3.06, "symmetry_number": 1}, "SiH3F": {"spin": "singlet", "reacting_bonds": ["Si–F 1.61 Å, order 1.06"], "charges_e": ["Si +0.43"], "dipole_D": 1.32, "symmetry_number": 3}}, "reaction_enthalpy_at_298_K_kJ_mol": {"ωB97M-V": 24.3, "PW6B95-D3(BJ)": 19.2, "PBE0-D3(BJ)": 22.6, "r²SCAN-D4": 21.9, "CCSD(T)": 15.1, "range": "9.2 kJ/mol, 45% of their mean size", "signs": "agree"}, "of_which_zero_point_kJ_mol": -1.3, "reaction_entropy_at_298_K_J_mol_K": 6.6, "ωB97M-V_reaction_free_energy_at_1_bar_kJ_mol": {"100 °C": 22.3, "200 °C": 22.5, "300 °C": 22.7, "400 °C": 23.1}, "paths": [{"whole_spin": "singlet", "tries": 192, "path": "The lowest that one search found. A lower one may exist.", "another_search": "Those tries were in two searches, of which the other gave a fall through the same pass as a saddle here, and so only a ceiling on this rate.", "stages": [{"saddle_between": "the reactants' complex and the products' complex, by descents on the potential, whose saddle is like this one", "imaginary_mode_cm-1": "98i", "enthalpy_over_the_free_reactants_at_298_K_kJ_mol": {"ωB97M-V": -2.2, "PW6B95-D3(BJ)": -3.0, "PBE0-D3(BJ)": 1.6, "r²SCAN-D4": -3.5, "CCSD(T)": -8.4, "range": "10.0 kJ/mol, of values near zero", "signs": "too near zero to tell"}, "of_which_zero_point_kJ_mol": 5.3, "entropy_at_298_K_J_mol_K": -172.6, "parting": ["Zr–F 2.34 Å, order 0.20", "Si–N 2.44 Å, order 0.26"], "forming": ["Zr–N 2.07 Å, order 0.72", "Si–F 1.68 Å, order 0.80"], "charge_on_the_first_reactants_atoms_e": -0.12, "structure_Å": "Zr 0.00 0.00 0.00; F -0.75 1.22 1.27; F -0.68 1.65 -1.51; F 0.34 -1.55 1.07; F 1.71 0.34 -0.79; C -2.73 -0.79 -0.97; H -3.00 -1.62 -0.28; H -2.96 0.16 -0.46; H -3.39 -0.86 -1.85; N -1.33 -0.85 -1.35; C -0.96 -2.11 -1.99; H -1.44 -2.20 -2.98; H 0.13 -2.16 -2.15; H -1.26 -2.97 -1.38; Si -0.97 0.93 -2.99; H -0.77 2.15 -3.81; H -2.36 0.51 -3.26; H 0.10 -0.01 -3.39"}], "lowest_complexes_found": [{"what": "the reactants' complex", "enthalpy_over_the_free_reactants_at_298_K_kJ_mol": {"ωB97M-V": -87.5, "PW6B95-D3(BJ)": -82.0, "PBE0-D3(BJ)": -77.6, "r²SCAN-D4": -82.3, "range": "9.9 kJ/mol, 12% of their mean size", "signs": "agree"}, "entropy_at_298_K_J_mol_K": -167.1, "parting": ["Zr–F 1.93 Å, order 0.83", "Si–N 1.78 Å, order 0.86"], "forming": ["Zr–N 2.43 Å, order 0.30", "Si–F 2.97 Å, order 0.02"], "charge_on_the_first_reactants_atoms_e": -0.25}]}], "rates": {"°C": [100, 200, 300, 400], "log10_rate_constant_cm3_per_molecule_and_s": {"ωB97M-V": [-15.2, -15.1, -15.1, -15.0], "PW6B95-D3(BJ)": [-15.1, -15.0, -15.0, -14.9], "PBE0-D3(BJ)": [-15.7, -15.5, -15.4, -15.3], "r²SCAN-D4": [-15.0, -15.0, -14.9, -14.9], "CCSD(T)": [-14.3, -14.4, -14.5, -14.5], "range": [1.4, 1.1, 0.9, 0.8]}, "ωB97M-V_log10_chance_per_collision": [-5.7, -5.7, -5.6, -5.6], "ωB97M-V_limited_at_300_°C_by": "a saddle", "ωB97M-V_tunnelling_factor_at_the_highest_saddle": [1.0, 1.0, 1.0, 1.0]}, "doubts": ["Some of these results are doubtful; see the notes after them."], "notes_on_the_results": {"doubts": ["Its highest saddle lies below the free reactants in electronic energy, where transition-state theory overstates the rate. No barrier was sought on the way into the complex before it."]}, "run_times": ["search over shapes, conformers and spins, with the learned potential OrbMol-v2, 4 runs (5 to 13 atoms): 13 to 35 s each on 4 vCPUs (AMD EPYC, Intel Xeon).", "ωB97X-D3(BJ) relaxations and vibrations, and single points in four functionals, in PySCF, 2 runs (5 to 13 atoms): 78 to 772 s each on 8 vCPUs (AMD EPYC, Intel Xeon).", "ωB97X-D3(BJ) relaxations and vibrations, and single points in four functionals, in PySCF, 2 runs (5 to 13 atoms): 30 to 245 s each on 4 vCPUs (AMD EPYC).", "search for a reaction's path, with the learned potential OrbMol-v2, 2 runs (18 atoms): 477 to 1,200 s each on 16 vCPUs (AMD EPYC).", "ωB97X-D3(BJ) saddle search and vibrations, and single points in four functionals, in PySCF (18 atoms): 964 s on 16 vCPUs (AMD EPYC).", "ωB97X-D3(BJ) relaxation of a complex, its vibrations, and single points in four functionals, in PySCF, 2 runs (18 atoms): 901 to 1,052 s each on 16 vCPUs (AMD EPYC, Intel Xeon).", "CCSD(T) in a triple-zeta basis, and MP2 in that and a quadruple-zeta one, in PySCF (18 atoms): 6,505 s on 32 vCPUs (AMD EPYC).", "ωB97X-D3(BJ) single points along a path, in PySCF (18 atoms): 345 s on 16 vCPUs (AMD EPYC).", "CCSD(T) in a triple-zeta basis, and MP2 in that and a quadruple-zeta one, in PySCF, 2 runs (5 to 13 atoms): 151 to 349 s each on 8 vCPUs (AMD EPYC).", "CCSD(T) in a triple-zeta basis, and MP2 in that and a quadruple-zeta one, in PySCF (13 atoms): 1,608 s on 16 vCPUs (AMD EPYC).", "CCSD(T) in a triple-zeta basis, and MP2 in that and a quadruple-zeta one, in PySCF (5 atoms): 18 s on 4 vCPUs (AMD EPYC)."]}